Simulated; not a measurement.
{"material": "Pm-3m ScPt₃(100) on I4/mmm La₂O₂Te(102)", "family": "metals on semiconductors and insulators", "design": {"substrate": "La2O2Te", "film": "ScPt3", "fit": 1}, "method": "One abrupt interface between two stoichiometric slabs in vacuum, at 0 K, with the film strained to the substrate. Indices are on the axes of each space group's standard setting. Each crystal was relaxed beforehand in r²SCAN+rVV10 in VASP. The learned potential PET-MAD ranked its faces and endings, and with D3 chose the arrangement, and but for magnetic metals and some other magnets set the film's thinning and inner displacements and each slab's far face, which DFT holds as they are. r²SCAN+rVV10 in our DFT code (PAW, 480 eV, dipole correction) relaxed up to 6 Å on each side of the interface, and the same atoms of each slab alone, for up to three pairs of endings. The values are those of the pair with the highest work of separation less the cost of its two cuts, which is the potential's less what the bare slabs gain in DFT. Band edges are those of the unstrained bulk crystals in HSE06, plus any spin–orbit shift from r²SCAN in VASP, lined up by the atoms' potentials in each slab's middle, and followed to the interface along any field there.", "check_against_measurements": {"summary": "The barriers were compared with published measurements on 249 pairs, whatever face was measured and with a pair's two barriers related by its measured gap, and were 0.45 eV off for electrons and 0.53 for holes (root mean square), with the largest misses on wide gaps. Their differences between two substrates under one metal beat predicting none, though for electrons only narrowly without the gaps of over 5 eV, but those between two metals on one substrate didn't: they were 0.44 eV off against 0.38, though 70% of those measured at 0.2 eV or more had the right sign. The works were compared with those of 62 pairs, mostly from liquid drops on ceramics or glass and then raised by 28% (the median by which the solid metals' calculated surface energies exceed their liquids' measured surface tensions), and were 0.76 J/m² too high on average, most of all on nitrides, SiC and diamond, and their differences were worse than predicting none (1.04 against 0.54 J/m²). The dipole is unchecked. Where two metals' barriers were calculated to differ by 0.65 eV or more, the measured difference was typically a third of that, so a ranking of metals is the calculation's, and may not hold in real contacts. The 25 electron barriers that were calculated at 0.6 eV or less, with 1.5 eV or more for holes, were 0.5 eV too low on average. About a fifth of the library was added after this comparison: most of its magnets, ordered alloys and semimetals, every crystal of over 24 atoms, and those with Pr, Nd or a noble gas. Eleven electron barriers with those metals, seven of them Cr's, were then 0.77 eV off, or 0.43 without Cr on BN, which was 2.2 eV too low. Three more were stopped unfinished.", "properties": {"electron barrier": {"bar": "missed, with an error in a change of substrate of 0.63 eV, against a bar of 0.40 and 1.31 for predicting no change", "least_change_taken_as_resolved": "0.65 eV"}, "hole barrier": {"bar": "missed, with an error in a change of substrate of 0.80 eV, against a bar of 0.40 and 1.71 for predicting no change", "least_change_taken_as_resolved": "0.8 eV"}}, "failed": {"a barrier's change between two metals on one substrate": "an error of 0.44 eV, against a bar of 0.40 and 0.38 for predicting no change", "work of separation": "an error in a change of 1.04 J/m², against a bar of 0.45 and 0.54 for predicting no change"}}, "known_limit": "Against measurements of liquid metals on crystals with a gap, this method's works of separation did worse than predicting no change. They are those of ideal, clean faces, and can be many times the measured ones, above all on diamond, SiC and nitrides. Our DFT code often warns that a k-mesh, which is shifted off Γ, lacks the crystal's symmetry. For 107 bulk crystals with that warning, the HSE06 gaps were within 0.1 eV of VASP's. Its effect on the slabs is untested.", "warnings": ["Nothing tests how far the two crystals would react in time, or whether this interface could be grown. Other faces, endings or oxygen contents can give very different values."], "caution": "Some of these results are doubtful; see the notes after them.", "substrate": {"formula": "La2O2Te", "space_group": "I4/mmm", "lattice_lengths_A": [4.113, 4.113, 13.07], "face": "(102)", "cells_in_the_ending": 1, "outer_planes_before_relaxing": "La, O₂Te at 0.6 Å, La at 1.3 Å, La at 1.7 Å", "on_the_relaxed_bare_face": "each element's outermost atom lies at a depth of 0.0 Å for La, 0.4 Å for O and 0.5 Å for Te", "hse06_gap_eV": 2.62, "r2scan_rvv10_gap_without_spin_orbit_coupling_eV": 2.46, "spin_orbit_coupling_included": true, "bare_ionisation_energy_eV": 3.69, "bare_electron_affinity_eV": 1.07}, "film": {"formula": "ScPt3", "space_group": "Pm-3m", "lattice_lengths_A": [3.973, 3.973, 3.973], "face": "(100)", "cells_in_the_ending": 1, "outer_planes_before_relaxing": "Pt₂, ScPt at 2.0 Å", "on_the_relaxed_bare_face": "each element's outermost atom lies at a depth of 0.0 Å for Pt and 1.9 Å for Sc", "note": "The lattice lengths are the unstrained crystal's, and the bare levels the strained film's.", "bare_work_function_eV": 5.24}, "fit": "4 cells of ScPt₃(100) on 1 of La₂O₂Te(102), with [010] along [010], in 63.5 Å² and 103 atoms; the film is strained by +3.5% and −2.8% in the plane and +0.2% along its normal", "values": {"electron_barrier_eV": 1.82, "hole_barrier_eV": 0.8, "work_of_separation_J_per_m2": 1.43, "shortest_distance_across_A": 2.28, "interface_dipole_eV": 2.34}, "standard_errors": {"work_of_separation_J_per_m2": 0.01, "electron_barrier_eV": 0.01, "hole_barrier_eV": 0.01, "interface_dipole_eV": 0.32, "shortest_distance_across_A": 0.13}, "definitions": {"electron_barrier_eV": "The substrate's conduction edge less the Fermi level.", "hole_barrier_eV": "The Fermi level less the substrate's valence edge.", "work_of_separation_J_per_m2": "The energy to part the interface into two relaxed slabs, with the film still strained.", "shortest_distance_across_A": "The shortest distance between an atom of the substrate and one of the film.", "interface_dipole_eV": "How far joining raises the film's levels against the substrate's, from where a common vacuum level puts them.", "standard_errors": "Rough allowances for tied endings, a field in a slab, charge in r²SCAN's bands or a semimetal's gap on the k-mesh. They aren't statistical, and leave out the method's own error."}, "search": ["the learned potential PET-MAD, with D3's dispersion, relaxed 32 placings of 2 pairs of endings, and has a work of separation of 1.55 J/m² for this one", "La₂O₂Te ends, before relaxing and in one cell of its face, in La, O₂Te at 0.6 Å, La at 1.3 Å, La at 1.7 Å", "ScPt₃ ends, before relaxing and in one cell of its face, in Pt₂, ScPt at 2.0 Å"], "other_endings": ["in the same DFT with ScPt₃ ending in ScPt, Pt₂ at 2.0 Å, which ranks 0.03 J/m² behind: electron barrier 1.85 eV, hole barrier 0.77 eV, dipole +1.70 eV and work of separation 1.41 J/m², with a bare work function of 4.62 eV for ScPt₃ and Sc–O nearest across (its joined cell's furthest atom, of La, moved 0.72 Å)", "another pair of endings ties with the first, in this ranking or in the potential's alone, so its values could have come first"], "bonding": "shortest distance across 2.28 Å (Pt–O, the film's atom first); contacts within 1.17 times their covalent radii and 0.7 Å of both atoms' shortest: Pt–O 1.6 per nm² at 2.28 Å, Pt–Te 6.3 per nm² at 2.68–2.69 Å, Pt–La 14.2 per nm² at 3.02–3.96 Å", "structure": {"cell_A": [[4.113, 0.0, 0.0], [0.0, 15.443, 0.0], [0.0, 0.0, 44.8]], "symbols": "La O O Te La La O O Te La La O O Te La La O O Te La La O O Te La La O O Te La La O O Te La La O O Te La La O O Te La La O O Te La La O O Te La Sc Pt Pt Pt Sc Pt Pt Pt Sc Pt Pt Pt Sc Pt Pt Pt Sc Pt Pt Pt Sc Pt Pt Pt Sc Pt Pt Pt Sc Pt Pt Pt Sc Pt Pt Pt Sc Pt Pt Pt Sc Pt Pt Pt Sc Pt Pt Pt", "substrate_atoms": 55, "positions_from_the_learned_potential_A": [[2.05, 13.47, 7.27], [0.0, 6.95, 7.85], [4.11, 14.41, 7.65], [0.0, 10.82, 7.72], [2.05, 7.93, 8.37], [4.11, 4.86, 8.95], [2.06, 13.67, 9.49], [2.06, 5.9, 9.51], [2.05, 2.11, 9.45], [4.11, 14.74, 10.03], [2.05, 11.54, 10.61], [0.0, 4.9, 11.25], [4.11, 12.62, 11.21], [4.11, 8.73, 11.19], [2.06, 5.89, 11.91], [4.11, 2.75, 12.31], [2.06, 11.53, 12.95], [2.06, 3.81, 12.95], [2.06, 15.39, 12.95], [0.0, 12.54, 13.58], [2.06, 9.42, 14.05], [0.0, 2.71, 14.69], [0.0, 10.43, 14.69], [0.0, 6.57, 14.69], [2.06, 3.72, 15.32], [4.11, 0.6, 15.79], [2.06, 9.34, 16.43], [2.06, 1.62, 16.43], [2.06, 13.2, 16.43], [0.0, 10.35, 17.06], [2.06, 7.23, 17.53], [0.0, 0.52, 18.17], [0.0, 8.24, 18.17], [0.0, 4.38, 18.17], [2.06, 1.53, 18.8], [4.11, 13.86, 19.27], [2.06, 7.15, 19.91], [2.06, 14.87, 19.91], [2.06, 11.01, 19.91], [4.11, 8.15, 20.56], [2.06, 5.15, 21.25], [0.0, 13.9, 21.61], [0.01, 6.13, 21.79], [0.01, 2.21, 21.95], [2.05, 14.79, 22.29], [4.11, 11.66, 22.45], [2.07, 5.26, 23.64], [2.05, 12.66, 23.16], [2.06, 8.81, 23.26], [0.01, 6.32, 24.31], [2.07, 3.24, 24.8], [4.11, 11.36, 24.61], [0.02, 4.14, 25.23], [2.03, 15.25, 25.9], [2.05, 11.39, 25.39], [4.11, 1.8, 37.53], [2.05, 15.32, 37.46], [4.11, 15.32, 35.52], [2.05, 1.81, 35.51], [4.11, 1.8, 33.52], [2.05, 15.32, 33.52], [4.11, 15.36, 31.54], [2.06, 1.84, 31.54], [4.1, 1.87, 29.49], [2.04, 15.36, 29.6], [4.09, 15.3, 27.62], [2.02, 1.88, 27.56], [4.11, 13.39, 37.53], [2.05, 11.46, 37.46], [4.11, 11.46, 35.52], [2.05, 13.39, 35.51], [4.11, 13.39, 33.52], [2.05, 11.46, 33.52], [4.11, 11.45, 31.59], [2.05, 13.41, 31.58], [4.1, 13.41, 29.62], [2.05, 11.46, 29.67], [4.1, 11.41, 27.83], [2.04, 13.3, 27.72], [4.11, 9.53, 37.53], [2.05, 7.6, 37.46], [4.11, 7.6, 35.52], [2.05, 9.53, 35.51], [4.11, 9.53, 33.52], [2.05, 7.6, 33.52], [4.11, 7.56, 31.57], [2.05, 9.5, 31.58], [4.1, 9.47, 29.61], [2.05, 7.54, 29.59], [4.1, 7.61, 27.6], [2.04, 9.49, 27.75], [4.11, 5.66, 37.53], [2.05, 3.74, 37.46], [4.11, 3.74, 35.52], [2.05, 5.67, 35.51], [4.11, 5.66, 33.52], [2.05, 3.74, 33.52], [0.01, 3.75, 31.52], [2.06, 5.64, 31.55], [4.11, 5.66, 29.46], [2.06, 3.75, 29.5], [4.06, 3.84, 27.48], [2.03, 5.74, 27.52]], "relaxed_positions_A": [[2.05, 13.47, 7.27], [0.0, 6.95, 7.85], [4.11, 14.41, 7.65], [0.0, 10.82, 7.72], [2.05, 7.93, 8.37], [4.11, 4.86, 8.95], [2.06, 13.67, 9.49], [2.06, 5.9, 9.51], [2.05, 2.11, 9.45], [4.11, 14.74, 10.03], [2.05, 11.54, 10.61], [0.0, 4.9, 11.25], [4.11, 12.62, 11.21], [4.11, 8.73, 11.19], [2.06, 5.89, 11.91], [4.11, 2.75, 12.31], [2.06, 11.53, 12.95], [2.06, 3.81, 12.95], [2.06, 15.39, 12.95], [0.0, 12.54, 13.58], [2.06, 9.42, 14.05], [0.0, 2.71, 14.69], [0.0, 10.43, 14.69], [0.0, 6.57, 14.69], [2.06, 3.72, 15.32], [4.11, 0.6, 15.79], [2.06, 9.34, 16.43], [2.06, 1.62, 16.43], [2.06, 13.2, 16.43], [0.0, 10.35, 17.06], [2.06, 7.23, 17.53], [0.0, 0.52, 18.17], [0.0, 8.24, 18.17], [0.0, 4.38, 18.17], [2.06, 1.53, 18.8], [4.11, 13.86, 19.27], [2.06, 7.15, 19.91], [2.06, 14.87, 19.91], [2.06, 11.01, 19.91], [4.11, 8.15, 20.56], [2.06, 5.13, 21.24], [-0.0, 13.88, 21.63], [0.0, 6.1, 21.79], [0.0, 2.2, 22.02], [2.06, 14.76, 22.3], [4.11, 11.63, 22.48], [2.06, 5.25, 23.65], [2.06, 12.64, 23.23], [2.06, 8.81, 23.25], [0.0, 6.31, 24.27], [2.06, 3.23, 24.81], [4.11, 11.27, 24.65], [0.0, 4.13, 25.27], [2.05, 15.27, 25.9], [2.06, 11.4, 25.42], [4.1, 1.81, 37.58], [2.04, 15.32, 37.51], [4.11, 15.32, 35.57], [2.05, 1.81, 35.56], [4.1, 1.81, 33.57], [2.05, 15.32, 33.57], [4.1, 15.36, 31.59], [2.05, 1.83, 31.59], [4.1, 1.88, 29.53], [2.05, 15.36, 29.63], [4.1, 15.32, 27.64], [2.04, 1.88, 27.63], [4.1, 13.39, 37.58], [2.04, 11.46, 37.51], [4.11, 11.46, 35.57], [2.05, 13.39, 35.56], [4.1, 13.39, 33.57], [2.05, 11.46, 33.57], [4.1, 11.46, 31.62], [2.05, 13.41, 31.61], [4.1, 13.41, 29.65], [2.05, 11.45, 29.68], [4.1, 11.43, 27.83], [2.05, 13.33, 27.75], [4.1, 9.53, 37.58], [2.04, 7.6, 37.51], [4.11, 7.6, 35.57], [2.05, 9.53, 35.56], [4.1, 9.53, 33.57], [2.05, 7.6, 33.57], [4.1, 7.56, 31.61], [2.05, 9.5, 31.61], [4.1, 9.49, 29.64], [2.05, 7.56, 29.62], [4.1, 7.61, 27.65], [2.05, 9.48, 27.75], [4.1, 5.67, 37.58], [2.04, 3.74, 37.51], [4.11, 3.74, 35.57], [2.05, 5.67, 35.56], [4.1, 5.67, 33.57], [2.05, 3.74, 33.57], [-0.01, 3.75, 31.57], [2.05, 5.66, 31.58], [4.1, 5.65, 29.53], [2.05, 3.75, 29.57], [4.1, 3.83, 27.53], [2.05, 5.73, 27.6]], "largest_force_eV_per_A": 0.019}, "notes_on_the_results": {"warnings": ["The joined cell has rearranged, moving an atom of Te in La₂O₂Te by 2.2 Å, and another search could end elsewhere.", "The crystals have begun to react or mix, and the values include that. These atoms have lost at least half of their shortest bonds to their own crystal, and are bonded to the other: 1 Te of La₂O₂Te (from La to Pt)."]}, "run_times": ["structure search with the learned potential PET-MAD and D3 (103 atoms): 367 s on 16 vCPUs (AMD EPYC).", "r²SCAN+rVV10 potentials and edges of a bulk crystal in our DFT code (5 atoms): 6 s on 16 vCPUs (AMD EPYC).", "HSE06 band edges of a bulk crystal in our DFT code (5 atoms): 17 s on 16 vCPUs (Intel Xeon).", "r²SCAN+rVV10 relaxation of a slab in our DFT code, 5 runs (48 to 103 atoms): 40 to 591 s each on 16 vCPUs (AMD EPYC).", "r²SCAN+rVV10 single point of a slab in our DFT code, 5 runs (48 to 103 atoms): 26 to 272 s each on 16 vCPUs (AMD EPYC)."]}